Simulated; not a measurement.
{"formula": "NaSr3PdO6", "space_group": "R-3c", "property": "magnetic ground state among collinear orders", "method": {"name": "r²SCAN", "program": "dft", "known_error": "On oxides and halides that come out as metals without a U in our tests, it told rightly whether a magnet has a net moment or is an antiferromagnet in 25 of 44, and gave moments to 32 of 38 that have no magnetic order. Its competing phases and elements may have used any of our builds. Put on one zero, their energies agreed within 0.13 meV per atom in nine of ten, but about one magnetic run in fifty ended in another state."}, "notes": ["The moments are spins alone, and a site's is that within a sphere whose radius is about 0.4 of its atom's shortest bond.", "Without a U, r²SCAN can turn an insulating oxide or halide with moments into a metal.", "r²SCAN can give a metal moments that are too large, or that the real one lacks, and can choose the wrong order."], "caution": "Some of these results are doubtful; see the notes after them.", "values": {"magnetic_order": "ferromagnetic", "kind_of_order_is_decided_in_this_method": true, "net_moment_μB_per_formula_unit": 1.0, "magnetisation_T": 0.076, "site_moments_μB": {"Pd": 0.26, "O": 0.11}, "spin_polarisation_at_fermi_level_percent": -98, "whole_band_gap_of_the_insulating_spin_eV": 2.45, "list_of_orders": [{"order": "parallel spins", "energy_meV_per_magnetic_atom": 0}, {"order": "spins opposed in half of the Pd–Pd pairs at 5.79 Å, 1/6 at 5.86 Å and 1/3 at 6.74 Å", "energy_meV_per_magnetic_atom": 12.2}, {"order": "spins opposed in half of the Pd–Pd pairs at 5.79 Å, half at 5.86 Å and 1/3 at 6.74 Å", "energy_meV_per_magnetic_atom": 28}, {"order": "spins opposed in all of the Pd–Pd pairs at 5.79 Å, 1/3 at 5.86 Å and 2/3 at 6.74 Å", "energy_meV_per_magnetic_atom": 29}]}, "structure": {"cell": {"a": 9.581, "c": 11.572}, "sites": [["Na", "6a", 0, 0, 0.25], ["Sr", "18e", 0.3613, 0, 0.25], ["Pd", "6b", 0, 0, 0], ["O", "36f", 0.0229, 0.1804, 0.3993]], "relaxed_in": "r²SCAN", "starting_structure": "a guess, made by putting other elements into another crystal's structure, and relaxing or resizing it with learned potentials"}, "ground_state": {"method": "r²SCAN", "program": "dft", "energy_above_hull_meV_per_atom": 0}, "notes_on_the_results": {"notes": ["By their coarse meshes of k-points, the list's energies can be several meV off.", "The polarisation is averaged over about 0.1 eV, and is negative since it favours the minority spin.", "This is the lowest state found from ten collinear starts. The list's distances and energies, per Pd, are from rougher runs with fewer k-points, on the structure relaxed from parallel spins. With the two compared states relaxed and with the full k-points, the best other state of short period (spins opposed in all of the pairs at 5.79 Å, 1/3 at 5.86 Å and 2/3 at 6.74 Å) lies 25 meV per Pd higher. An order that turns over less often, as with two layers up and two down, or unevenly, as with one spin in four, lies closer to parallel spins, at +11.6 meV per Pd with the full k-points, but isn't counted as the best other state. The list leaves out further states, from +38 up.", "The Pd ions lie on a symmetry axis and, by a rough count from the net moment, may have their d level partly filled. Uniform strains that split it led to no clearly lower state, but no run started from a Jahn–Teller distortion that alternates from ion to ion. So r²SCAN could have missed a gap that needs such a distortion, or an order of the orbitals or charges.", "The ground state's Fermi level lies about 0.2 eV below a gap of about 2.1 eV, with 2 holes between them for every 22 atoms. It is a half-metal, with its gap in the majority spin."]}}